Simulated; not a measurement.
{"formula": "Sc3Sb2", "space_group": "Pnma", "property": "Bader charges", "method": {"name": "r²SCAN, with Bader's analysis of the density", "program": "our DFT code", "known_error": "In our tests on over 100 crystals, our DFT code's and VASP's mean charges of an element differed by 0.01 e in the median, and by about 0.3 e at most, in perchlorates, where our DFT code's match a calculation with all the electrons."}, "notes": ["Sites are numbered by element in the order of the structure's list, and are given only where an element's atoms differ by 0.05 e or more.", "A Bader charge is not an oxidation state: in a salt it's usually smaller, and in an alloy it also counts how the atoms share the space.", "Our own script averages the atoms' charges, and gives any maximum of the density on a bond between two like atoms of a non-metal or metalloid to those atoms.", "Electrons between the atoms, as in an electride, count as an atom's unless the density has a maximum there.", "The values leave out spin–orbit coupling."], "caution": "The crystal's structure or ground state is in some doubt; see the notes after the results.", "structure": {"cell": {"a": 11.136, "b": 4.104, "c": 10.775}, "sites": [["Sc", "4c", 0.0484, 0.25, 0.1317], ["Sc", "4c", 0.2266, 0.25, 0.7901], ["Sc", "4c", 0.3663, 0.25, 0.0649], ["Sb", "4c", 0.3122, 0.25, 0.4923], ["Sb", "4c", 0.4856, 0.25, 0.823]], "relaxed_in": "r²SCAN", "starting_structure": "a guess, made by putting other elements into another crystal's structure, and relaxing or resizing it with learned potentials"}, "values": {"mean_charges_e": {"Sc": 1.32, "Sb": -1.99}, "charges_of_unlike_sites_e": {"Sc1": 1.44, "Sc2": 1.34, "Sc3": 1.19, "Sb1": -2.02, "Sb2": -1.95}, "mean_basin_volumes_Å3": {"Sc": 14.6, "Sb": 39.7}}, "ground_state": {"method": "r²SCAN", "program": "our DFT code", "energy_above_hull_meV_per_atom": 42, "magnetic_order": "ferromagnetic", "kind_of_order_is_decided_in_this_method": false}, "notes_on_the_results": {"notes": ["The remaining notes are on the crystal's structure and ground state.", "Learned potentials relaxed some other structures of this formula and put them higher, and DFT didn't calculate them, so one may still be lower.", "The magnetic order is undecided, since the lowest states are too close to rank with confidence. DFT often gives a metal weak moments that the real one lacks, so this one's may not be real."]}, "run_times": {"this_property": ["Our DFT code, r²SCAN single point with Bader charges (20 atoms, 192 k-points, spin-polarised): 3.3 min on 16 vCPUs (Intel Xeon)."]}}